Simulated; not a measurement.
{"formula": "Rb2Pd3ZrS6", "space_group": "Fmmm", "property": "Bader charges", "method": {"name": "r²SCAN, with Bader's analysis of the density", "program": "our DFT code", "known_error": "In our tests on over 100 crystals, our DFT code's and VASP's mean charges of an element differed by 0.01 e in the median, and by about 0.3 e at most, in perchlorates, where our DFT code's match a calculation with all the electrons."}, "notes": ["Sites are numbered by element in the order of the structure's list, and are given only where an element's atoms differ by 0.05 e or more.", "A Bader charge is not an oxidation state: in a salt it's usually smaller, and in an alloy it also counts how the atoms share the space.", "Our own script averages the atoms' charges, and gives any maximum of the density on a bond between two like atoms of a non-metal or metalloid to those atoms.", "The remaining notes are on the crystal's structure and ground state.", "The gap in r²SCAN is typically 20 to 30% too narrow, by our tests."], "structure": {"cell": {"a": 9.7, "b": 14.532, "c": 16.763}, "sites": [["Rb", "8f", 0.25, 0.25, 0.25], ["Rb", "8h", 0, 0.1965, 0], ["Pd", "8g", 0.33, 0, 0], ["Pd", "16n", 0.1645, 0, 0.1613], ["Zr", "8i", 0, 0, 0.3328], ["S", "16m", 0, 0.1059, 0.2074], ["S", "32p", 0.1822, 0.1072, 0.396]], "relaxed_in": "r²SCAN", "starting_structure": "a guess, made by putting other elements into another crystal's structure, and relaxing or resizing it with learned potentials"}, "values": {"mean_charges_e": {"Rb": 0.86, "Pd": 0.29, "Zr": 2.12, "S": -0.78}, "charges_of_unlike_sites_e": {"Rb1": 0.83, "Rb2": 0.88}, "mean_basin_volumes_Å3": {"Rb": 28.5, "Pd": 19.6, "Zr": 12.5, "S": 27.7}}, "ground_state": {"method": "r²SCAN", "program": "our DFT code", "energy_above_hull_meV_per_atom": 0, "magnetic_order": "none"}, "run_times": {"this_property": ["Our DFT code, r²SCAN single point with Bader charges (24 atoms, 72 k-points): 22 s on 16 vCPUs (Intel Xeon)."]}}